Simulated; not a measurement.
{"formula": "RuAs3", "space_group": "P-1", "property": "elastic stiffness", "method": {"name": "r²SCAN, from the stresses under strains of about 1% with the atoms relaxed, at 0 K", "program": "dft", "known_error": "In our tests of r²SCAN on semiconductors and insulators without moments, the bulk modulus was typically 6% from the measured one (167 crystals), and the shear modulus 4%, mostly too high (57)."}, "notes": ["The constants are the independent ones, in Voigt's notation, with x along a and y in the plane of a and b.", "The first three moduli are a polycrystal's, as Hill's means of Reuss's and Voigt's bounds, and they give the sound speeds and the Debye temperature. The hydrostatic bulk modulus is a single crystal's, in the limit of zero pressure. The minimum conductivity is Cahill's estimate of what vibrations alone would carry in the same solid fully disordered, at high temperature, and isn't the crystal's.", "An elastically stable crystal can still have unstable vibrations."], "values": {"bulk_modulus_GPa": 129, "shear_modulus_GPa": 90.1, "young_modulus_GPa": 219, "poisson_ratio": 0.22, "elastically_stable": true, "elastic_constants_GPa": {"C11": 253, "C12": 72.4, "C13": 48.0, "C22": 258, "C23": 67.3, "C33": 275, "C44": 97.5, "C55": 75.3, "C66": 92.3, "C14": 3.4, "C15": 12.8, "C16": 15.9, "C24": -15.3, "C25": 2.7, "C26": -31.0, "C34": -1.5, "C35": -13.5, "C36": -1.8, "C45": 5.1, "C46": -2.6, "C56": -1.3}, "density_g_per_cm3": 7.39, "hydrostatic_bulk_modulus_GPa": 128, "bulk_modulus_bounds_GPa": [128, 129], "shear_modulus_bounds_GPa": [87.4, 92.8], "universal_anisotropy_index": 0.32, "bulk_over_shear_modulus": 1.43, "young_moduli_along_x_y_z_GPa": [219, 210, 250], "linear_compressibilities_along_x_y_z_per_TPa": [2.73, 2.53, 2.54], "longitudinal_sound_speed_km_per_s": 5.8, "transverse_sound_speed_km_per_s": 3.49, "mean_sound_speed_km_per_s": 3.86, "debye_temperature_K": 436, "minimum_lattice_thermal_conductivity_W_per_m_K": 1.0}, "structure": {"cell": {"a": 6.222, "b": 6.33, "c": 8.641, "alpha": 111.36, "beta": 97.19, "gamma": 106.86}, "sites": [["Ru", "2i", 0.2214, 0.088, 0.4585], ["Ru", "2i", 0.2784, 0.8077, 0.8712], ["As", "2i", 0.1463, 0.3673, 0.154], ["As", "2i", 0.175, 0.0609, 0.7266], ["As", "2i", 0.1888, 0.5029, 0.5658], ["As", "2i", 0.3029, 0.4811, 0.9427], ["As", "2i", 0.3312, 0.0847, 0.1795], ["As", "2i", 0.3526, 0.739, 0.4153]], "relaxed_in": "r²SCAN", "starting_structure": "a guess, made by putting other elements into another crystal's structure, and relaxing or resizing it with learned potentials"}, "ground_state": {"method": "r²SCAN", "program": "dft", "energy_above_hull_meV_per_atom": 27, "magnetic_order": "none"}, "notes_on_the_results": {"notes": ["The remaining notes are on the crystal's structure and ground state.", "At its size, the gap in r²SCAN is typically 20 to 40% too narrow, by our tests, and can be under half the real one."]}, "run_times": {"this_property": ["r²SCAN relaxation in a fixed cell for the elastic constants, 12 runs (16 atoms, 192 k-points): from 53 s (5 steps) to 1.9 min (4 steps) on 16 vCPUs, summing to 16 min."]}}